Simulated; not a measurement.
{"reaction": "MoH2Cl2 + BH3 → MoH3Cl + BH2Cl", "what": "Exchange of ligands in the gas: Cl on Mo changes places with H on the B of BH3.", "about": "One reaction of two uncharged molecules in the gas. The first is a precursor for atomic layer or chemical vapour deposition, a fragment of one or the product of its earlier exchanges, and the other a co-reactant, etchant, by-product or radical that it may meet. Such reactions run where doses overlap, and are only analogues of those on a surface. The reaction was listed by rule, so the same pair may react faster in another way, and its molecules may never have been made. Each is taken as a monomer, though some, such as BH3 and many of Al's, dimerise. Formulas show which atoms are joined, and no multiple bonds.", "method": {"program": "PySCF 2.15.1, in Gaussian basis sets with density fitting. Elements beyond Kr have scalar-relativistic core potentials, and lighter ones no relativity.", "search": "The learned potential OrbMol-v2 searched each molecule's shapes, conformers and spins. It sought the path from random guesses with the bonds half made, and by drawing the free molecules together, and followed each saddle down on both sides. Isomers of one complex are taken to interconvert freely.", "structures": "The lowest few forms of each molecule and the lowest path's saddles were relaxed in ωB97X-D3(BJ), in def2-TZVP with def2-SVP on C and H. So were that path's intermediates, and the reactants' complex and the deepest one where the potential binds them by over 34 kJ/mol, in one whole spin. That functional also gave the harmonic vibrations (by finite differences), the dipoles, the Mayer bond orders and the Hirshfeld charges, whose free atoms are spherical, spin-restricted Hartree–Fock ones.", "energies": "Single points on those structures in def2-TZVPD, with no counterpoise correction. ωB97M-V is the main method, and each molecule has the spin that is lowest in it. Open shells are unrestricted, and so is a singlet saddle, pair's complex or molecule with a partly filled d shell, where ωB97X-D3(BJ) finds that lower. Those states were tested for stability only in that functional, from which the others start. The d⁰ molecules of Cr, Ru and Os were tested too, unless a doubt says otherwise, but are taken as open shells only where all four functionals prefer that by 8 kJ/mol or more, since exact exchange favours it. Other singlet molecules are restricted and untested. r²SCAN has no exact exchange, and usually puts barriers too low. Spin–orbit coupling is left out, but for the levels of free O, OH and halogen atoms, which are from separate first-order PBE0 runs in our DFT code.", "CCSD(T)": "On restricted Hartree–Fock orbitals with a frozen core, in def2-TZVPP, plus MP2's change on going to def2-QZVPP. It isn't extrapolated to a complete basis. Transition metals' outer s and p shells, and the d shells of Ga to Br and In to I, are correlated in these valence bases with no counterpoise correction, which overbinds their saddles and complexes (by up to 26 kJ/mol, or 39%, in a few tests in MP2).", "thermal_terms": "Ideal gases at 1 bar, of rigid rotors with unscaled harmonic vibrations, each in one conformer. The entropy of modes under about 100 cm⁻¹ is damped by Grimme's formula. All the methods share these terms.", "rates": "Transition-state theory from the free reactants over each saddle, with Eckart's tunnelling. That is in series with their meeting, as hard spheres 5 Å across, and with the products' parting, by detailed balance with such a meeting (or for a single product, with its falling apart at kT/h). They're forward rates, in the limit of high pressure, with any complex in a steady state. An error of 10 kJ/mol changes one eightfold at 300 °C. The shared entropies' error can be tenfold too, and isn't in the spread."}, "known_errors": ["Against measurements on small molecules, ωB97M-V missed three of our five marks. Its reaction enthalpies are off by 7 kJ/mol on average (8%) in 27 cases with no transition metal, which passed, and by 20 (24%) in 14 with one, which missed. Its 16 rates of abstraction are off threefold on average, which passed. Its 12 other rates are off twentyfold, and their changes between like cases by 106%, which missed. The worst are its only two of transition metals: Ti(NMe2)4 with NH3 is ten million times too slow, for no known reason, and Fe(CO)4 with H2, which changes spin, 20,000 times too fast. Its 20 activation energies are off by 7 kJ/mol (42%), which missed. In that order CCSD(T), which lacks that Ti case, is off by 6%, 16%, elevenfold, eightfold and 21%. Four more cases have no calculated rate. Nearly all the rates are of silanes and germanes, and none is of Mo, W, Ru, Rh or Ir, nor of an exchange between centres, a silylation, an addition to an oxo or a transfer of O.", "In 47 random cases with a rate, most of them small, a separate search from other random starts gave one over ten times higher in 1 (2%), by 300,000 times, and over ten times lower in 2.", "DFT refines only the potential's lowest saddle for a stage, unless that fails. "], "molecules": {"MoH2Cl2": {"spin": "triplet", "other_spins_over_it_kJ_mol": {"singlet, as one determinant that mixes spins (⟨S²⟩ is 0.92 in ωB97M-V), so the pure spin's gap can be twice this": {"ωB97M-V": 34.5, "PW6B95-D3(BJ)": 32.8, "PBE0-D3(BJ)": 35.4, "r²SCAN-D4": 39.8}}, "reacting_bonds": ["Mo–Cl 2.23 Å, order 1.09"], "charges_e": ["Mo +0.56"], "dipole_D": 0.39, "symmetry_number": 2}, "BH3": {"spin": "singlet", "reacting_bonds": ["B–H 1.20 Å, order 0.98"], "charges_e": ["B +0.18"], "dipole_D": 0.0, "symmetry_number": 6}, "MoH3Cl": {"spin": "triplet", "other_spins_over_it_kJ_mol": {"singlet, as one determinant that mixes spins (⟨S²⟩ is 1.00 in ωB97M-V), so the pure spin's gap can be twice this": {"ωB97M-V": 42.6, "PW6B95-D3(BJ)": 40.9, "PBE0-D3(BJ)": 44.8, "r²SCAN-D4": 52.2}}, "reacting_bonds": ["Mo–H 1.68 Å, order 0.98"], "charges_e": ["Mo +0.55"], "dipole_D": 1.0, "symmetry_number": 3}, "BH2Cl": {"spin": "singlet", "reacting_bonds": ["B–Cl 1.74 Å, order 1.32"], "charges_e": ["B +0.17"], "dipole_D": 0.64, "symmetry_number": 2}}, "reaction_enthalpy_at_298_K_kJ_mol": {"ωB97M-V": 50.2, "PW6B95-D3(BJ)": 52.7, "PBE0-D3(BJ)": 49.6, "r²SCAN-D4": 52.3, "CCSD(T)": 58.0, "range": "8.4 kJ/mol, 16% of their mean size", "signs": "agree"}, "of_which_zero_point_kJ_mol": -0.1, "reaction_entropy_at_298_K_J_mol_K": 6.0, "ωB97M-V_reaction_free_energy_at_1_bar_kJ_mol": {"100 °C": 47.8, "200 °C": 47.1, "300 °C": 46.3, "400 °C": 45.5}, "paths": [{"whole_spin": "triplet", "tries": 64, "path": "The lowest found. A lower one may exist.", "stages": [{"saddle_between": "the reactants' complex and the products' complex, by descents in DFT", "imaginary_mode_cm-1": "333i", "enthalpy_over_the_free_reactants_at_298_K_kJ_mol": {"ωB97M-V": -32.0, "PW6B95-D3(BJ)": -37.6, "PBE0-D3(BJ)": -44.7, "r²SCAN-D4": -41.7, "CCSD(T)": -39.6, "range": "12.7 kJ/mol, 32% of their mean size", "signs": "agree"}, "of_which_zero_point_kJ_mol": 12.0, "entropy_at_298_K_J_mol_K": -143.3, "parting": ["Mo–Cl 2.32 Å, order 0.90", "B–H 1.24 Å, order 0.71"], "forming": ["Mo–H 1.89 Å, order 0.24", "B–Cl 2.77 Å, order 0.14"], "other_bonds_between_the_two": ["Mo–B 2.36 Å, order 0.44"], "charge_on_the_first_reactants_atoms_e": -0.06, "spin_on_them": 1.89, "structure_Å": "Mo 0.00 0.00 0.00; Cl -0.55 1.16 1.84; Cl 1.15 -2.01 0.22; H -1.55 -0.37 -0.45; H -0.07 1.24 -1.16; B 1.19 -0.36 -2.01; H 1.50 -0.69 -3.10; H 0.01 -0.67 -1.77; H 1.95 0.24 -1.30"}], "lowest_complexes_found": [{"what": "the reactants' complex", "enthalpy_over_the_free_reactants_at_298_K_kJ_mol": {"ωB97M-V": -151.2, "PW6B95-D3(BJ)": -167.0, "PBE0-D3(BJ)": -174.2, "r²SCAN-D4": -171.6, "range": "23.0 kJ/mol, 14% of their mean size", "signs": "agree"}, "entropy_at_298_K_J_mol_K": -147.0, "parting": ["Mo–Cl 2.24 Å, order 1.10", "B–H 1.28 Å, order 0.65"], "forming": ["Mo–H 1.91 Å, order 0.30", "B–Cl 3.76 Å, order 0.00"], "other_bonds_between_the_two": ["Mo–B 2.18 Å, order 0.59", "Mo–H 2.26 Å, order 0.14", "H–B 1.28 Å, order 0.65"], "charge_on_the_first_reactants_atoms_e": 0.13, "spin_on_them": 1.89}]}], "rates": {"°C": [100, 200, 300, 400], "log10_rate_constant_cm3_per_molecule_and_s": {"ωB97M-V": [-16.1, -14.6, -13.6, -12.8], "PW6B95-D3(BJ)": [-16.5, -14.9, -13.8, -13.0], "PBE0-D3(BJ)": [-16.0, -14.5, -13.5, -12.8], "r²SCAN-D4": [-16.4, -14.8, -13.8, -13.0], "CCSD(T)": [-17.2, -15.4, -14.3, -13.4], "range": [1.2, 0.9, 0.8, 0.6]}, "ωB97M-V_log10_chance_per_collision": [-6.9, -5.4, -4.4, -3.8], "ωB97M-V_limited_at_300_°C_by": "the products' parting, so this is only a ceiling, and the need to line up can make the real rate far lower", "ωB97M-V_tunnelling_factor_at_the_highest_saddle": [1.0, 1.0, 1.0, 1.0]}, "doubts": ["Some of these results are doubtful; see the notes after them."], "notes_on_the_results": {"doubts": ["Its highest saddle lies below the free reactants in electronic energy, where transition-state theory overstates the rate.", "At 100 °C and 1 bar a complex's free energy in ωB97M-V is 96 kJ/mol under both the free reactants' and the products'. So once collisions have cooled it the pair can be held there, and the products may come far more slowly than this rate, which counts only free reactants."]}, "run_times": ["search over shapes, conformers and spins, with the learned potential OrbMol-v2, 4 runs (4 to 5 atoms): 12 to 18 s each on 4 vCPUs (AMD EPYC).", "ωB97X-D3(BJ) relaxations and vibrations, and single points in four functionals, in PySCF, 2 runs (5 atoms): 514 to 690 s each on 16 vCPUs (AMD EPYC).", "ωB97X-D3(BJ) relaxations and vibrations, and single points in four functionals, in PySCF, 2 runs (4 atoms): 14 to 18 s each on 4 vCPUs (AMD EPYC).", "search for a reaction's path, with the learned potential OrbMol-v2 (9 atoms): 160 s on 16 vCPUs (AMD EPYC).", "ωB97X-D3(BJ) single points along a path, and a saddle search from its top, in PySCF (9 atoms): 1,780 s on 8 vCPUs (AMD EPYC).", "ωB97X-D3(BJ) relaxation of a complex, its vibrations, and single points in four functionals, in PySCF (9 atoms): 351 s on 8 vCPUs (AMD EPYC).", "CCSD(T) in a triple-zeta basis, and MP2 in that and a quadruple-zeta one, in PySCF (9 atoms): 2,008 s on 16 vCPUs (AMD EPYC).", "CCSD(T) in a triple-zeta basis, and MP2 in that and a quadruple-zeta one, in PySCF (5 atoms): 526 s on 8 vCPUs (AMD EPYC).", "CCSD(T) in a triple-zeta basis, and MP2 in that and a quadruple-zeta one, in PySCF, 3 runs (4 to 5 atoms): 5 to 360 s each on 4 vCPUs (AMD EPYC)."]}